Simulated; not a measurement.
{"formula": "Ra2GdSbO6", "space_group": "Fm-3m", "property": "Bader charges", "method": {"name": "r²SCAN, with Bader's analysis of the density", "program": "our DFT code", "known_error": "In our tests on over 100 crystals, our DFT code's and VASP's mean charges of an element differed by 0.01 e in the median, and by about 0.3 e at most, in perchlorates, where our DFT code's match a calculation with all the electrons."}, "notes": ["A Bader charge is not an oxidation state: in a salt it's usually smaller, and in an alloy it also counts how the atoms share the space.", "Our own script averages the atoms' charges, and gives any maximum of the density on a bond between two like atoms of a non-metal or metalloid to those atoms.", "The values leave out spin–orbit coupling.", "The remaining notes are on the crystal's structure and ground state.", "Nearly all the compounds of Ra from which the hull is built are copies of like elements' compounds, so a missing competing phase is likelier than usual.", "The gap in r²SCAN is typically 20 to 30% too narrow, by our tests.", "r²SCAN can choose the wrong magnetic order, or give one to a crystal that really has none."], "caution": "The crystal's structure or ground state is in some doubt; see the notes after the results.", "structure": {"cell": {"a": 8.578}, "sites": [["Ra", "8c", 0.25, 0.25, 0.25], ["Gd", "4a", 0, 0, 0], ["Sb", "4b", 0.5, 0.5, 0.5], ["O", "24e", 0.2661, 0, 0]], "relaxed_in": "r²SCAN", "starting_structure": "a guess, made by putting other elements into another crystal's structure, with its cell estimated from like compounds, by learned potentials and a fit to DFT's volumes"}, "values": {"mean_charges_e": {"Ra": 1.61, "Gd": 2.13, "Sb": 3.01, "O": -1.4}, "mean_basin_volumes_Å3": {"Ra": 25.6, "Gd": 13.9, "Sb": 8.9, "O": 14.0}}, "ground_state": {"method": "r²SCAN", "program": "our DFT code", "energy_above_hull_meV_per_atom": 0, "magnetic_order": "ferromagnetic", "kind_of_order_is_decided_in_this_method": false}, "notes_on_the_results": {"notes": ["The remaining notes are on the crystal's structure and ground state.", "The magnetic order is undecided, since the lowest states are too close to rank with confidence.", "The gap depends on the order: in r²SCAN and on the same k-points, another state, with opposed spins and no net moment, has a gap that is 0.09 eV wider."]}, "run_times": {"this_property": ["Our DFT code, r²SCAN single point with Bader charges (10 atoms, 6×6×6 k-mesh, spin-polarised): 43 s on 4 vCPUs (Intel Xeon)."]}}